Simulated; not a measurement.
{"formula": "Zr9Nb4O3", "space_group": "P6_3/mmc", "property": "plasma frequency and Fermi velocity", "method": {"name": "r²SCAN", "program": "The DFT code and BoltzTraP2 26.3.1", "known_error": "In our tests on 28 metals, its plasma frequencies missed the measured ones by 13% in the median and were mostly too high, most of all in the magnets Fe and FeSn, at 1.7 and 2.6 times the measured."}, "notes": ["BoltzTraP2 interpolated the bands from 96 irreducible k-points. The sums over the Fermi surface are at 300 K, without spin–orbit coupling. The plasma frequency is Drude's, unscreened. All electrons are taken to have one mean free path λ, which isn't calculated. Correlations that make electrons heavier are left out."], "structure": {"cell": {"a": 8.78, "c": 8.6}, "sites": [["Zr", "6h", 0.4535, 0.907, 0.25], ["Zr", "12k", 0.2085, 0.417, 0.5618], ["Nb", "2a", 0, 0, 0], ["Nb", "6h", 0.1107, 0.2214, 0.25], ["O", "6g", 0.5, 0, 0]], "relaxed_in": "r²SCAN", "starting_structure": "a guess, made by putting other elements into another crystal's structure, and relaxing or resizing it with learned potentials"}, "values": {"plasma_frequency_eV": 1.97, "rms_fermi_velocity_1e5_m_per_s": 2.19, "resistivity_times_mean_free_path_1e-16_ohm_m2": 29.3, "lowest_plasma_frequency_eV": 1.91, "highest_plasma_frequency_eV": 2.09, "resistivity_times_mean_free_path_along_best_axis_1e-16_ohm_m2": 23.7, "resistivity_times_mean_free_path_along_worst_axis_1e-16_ohm_m2": 33.1}, "ground_state": {"method": "r²SCAN", "program": "dft", "energy_above_hull_meV_per_atom": 0, "magnetic_order": "none"}, "notes_on_the_results": {"notes": ["The plasma frequency is 1.91 eV in the ab plane and 2.09 along c, with a root mean square of 1.97. On their own k-mesh, these sums have 0.55 states per eV and atom at the Fermi level.", "The resistivity times λ is 33.1 × 10⁻¹⁶ Ω m² in the ab plane and 23.7 along c, with a harmonic mean of 29.3."]}, "run_times": {"this_property": ["r²SCAN single point with band energies, 5 runs (32 atoms, 5×5×5 k-mesh): from 15 s (bands at 24 k-points) to 77 s (bands at 320 k-points) on 16 vCPUs, summing to 3.9 min.", "BoltzTraP2, band interpolation and Boltzmann transport, 3 runs (32 atoms, 15 bands): from 4 s (96 irreducible k-points) to 5 s (50 irreducible k-points) on 4 vCPUs (AMD EPYC), summing to 14 s.", "Together these used 63 vCPU-minutes."]}}